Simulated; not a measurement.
{"formula": "Cs2AcF6", "space_group": "P-62m", "property": "band gap", "method": {"name": "HSE06, without phonons or spin–orbit coupling", "program": "dft", "known_error": "In our tests HSE06 and r²SCAN disagreed on which magnets are half-metals, as on Co₂MnSi and Co₂FeSi, and we have no test of one spin's gap against measurement."}, "notes": ["HSE06 exaggerates a metal's splitting of the spins, and can make a half-metal of one that really has no such gap, or no moments.", "The calculation keeps the crystal's symmetry, so it could miss a gap that needs orbitals or charges to order, or atoms to pair.", "The remaining notes are on the crystal's structure and ground state.", "r²SCAN can give a metal moments that are too large, or that the real one lacks, and can choose the wrong order."], "caution": "The crystal's structure or ground state is in some doubt; see the notes after the results.", "structure": {"cell": {"a": 7.339, "c": 4.012}, "sites": [["Cs", "2c", "1/3", "2/3", 0], ["Ac", "1b", 0, 0, 0.5], ["F", "3f", 0.2196, 0, 0], ["F", "3g", 0.6578, 0, 0.5]], "relaxed_in": "r²SCAN", "starting_structure": "a guess, made by putting other elements into another crystal's structure, and relaxing or resizing it with learned potentials"}, "values": {"band_gap_eV": 0.0, "gap_of_one_spin_eV": 9.02, "sizes_of_the_largest_moments_within_atomic_spheres_μB": {"F": 0.24}}, "ground_state": {"method": "r²SCAN", "program": "dft", "energy_above_hull_meV_per_atom": 71, "band_gap_eV": 0.0, "band_gap_with_spin_orbit_eV": 0.0, "magnetic_order": "ferromagnetic", "kind_of_order_is_decided_in_this_method": false}, "notes_on_the_results": {"notes": ["It is a half-metal in HSE06: the majority spin has a gap of 9.02 eV, with the Fermi level about 0.9 eV above the gap's lower edge.", "In r²SCAN it is a half-metal too.", "The remaining notes are on the crystal's structure and ground state.", "The magnetic order is undecided, since the lowest states are too close to rank with confidence.", "The crystal's carriers and moments are those of holes in its anions' p bands. A functional without exact exchange spreads such holes too far, and so can a hybrid on the same symmetric structure. A real crystal would probably trap them, on single anions or in bonds between two, and not be a magnetic metal.", "Spin–orbit coupling takes the ground state's density of states at the Fermi level from 1.20 to 0.92 per eV per atom. So large a change may come from a sharp peak, and is then unreliable."]}, "run_times": {"this_property": ["HSE06 single point with band energies (9 atoms, 112 k-points, bands at 12 k-points, spin-polarised): 2.4 min on 32 vCPUs (Intel Xeon)."]}}